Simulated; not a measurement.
{"material": "Ibam Ba₂ZnSb₂(110) on R-3m RbErO₂(10-14)", "family": "junctions of semiconductors and insulators", "design": {"substrate": "RbErO2", "film": "Ba2ZnSb2", "fit": 1}, "method": "One abrupt interface between two stoichiometric slabs in vacuum, at 0 K, with the film strained to the substrate. Indices are on the axes of each space group's standard setting. Each crystal was relaxed beforehand in r²SCAN+rVV10 in VASP. The learned potential PET-MAD ranked its faces and endings, and with D3 chose the arrangement, and but for magnetic metals and some other magnets set the film's thinning and inner displacements and each slab's far face, which DFT holds as they are. r²SCAN+rVV10 in our DFT code (PAW, 480 eV, dipole correction) relaxed up to 6 Å on each side of the interface, and the same atoms of each slab alone, for up to three pairs of endings. The values are those of the pair with the highest work of separation less the cost of its two cuts, which is the potential's less what the bare slabs gain in DFT. Band edges are those of the unstrained bulk crystals in HSE06, plus any spin–orbit shift from r²SCAN in VASP, lined up by the atoms' potentials in each slab's middle, and followed to the interface along any field there.", "check_against_measurements": {"summary": "The valence offsets were compared with published measurements on 103 pairs, whatever face was measured, and the conduction offsets on 40, many of them derived from measured gaps. They were 0.91 and 0.93 eV off (root mean square). Half of the valence offsets were within 0.38 eV, but 19 missed by over 1 eV, and the worst by 3.9 eV. Sorted afterwards, those with a face that is said to be made neutral by a partly filled plane, or with a warning of a field, did no better than predicting no change, and those with a gap of over 6 eV were about 1.2 eV off. The work and the dipole are unchecked. About a fifth of the library was added after this comparison: most of its magnets, ordered alloys and semimetals, every crystal of over 24 atoms, and those with Pr, Nd or a noble gas.", "properties": {"valence offset": {"bar": "missed, with a mean error in a change of 0.92 eV, against a bar of 0.35 and 1.76 for predicting no change", "least_change_taken_as_resolved": "0.95 eV"}, "conduction offset": {"bar": "missed, with a mean error in a change of 0.70 eV, against a bar of 0.35 and 1.42 for predicting no change", "least_change_taken_as_resolved": "0.95 eV"}}}, "known_limit": "Where our DFT code holds a lanthanide's 4f shell in the core, it uses pslibrary's PAW files with an added f projector. That projector was set by agreement with VASP, so a repeat in VASP isn't wholly independent. Our DFT code often warns that a k-mesh, which is shifted off Γ, lacks the crystal's symmetry. For 107 bulk crystals with that warning, the HSE06 gaps were within 0.1 eV of VASP's. Its effect on the slabs is untested.", "warnings": ["The 4f electrons of Er are held in the core, as for a trivalent atom, by pslibrary's PAW files with an added f projector that was set by agreement with VASP.", "Nothing tests how far the two crystals would react in time, or whether this interface could be grown. Other faces, endings or oxygen contents can give very different values."], "substrate": {"formula": "RbErO2", "space_group": "R-3m", "lattice_lengths_A": [3.425, 3.425, 19.4], "face": "(10-14)", "cells_in_the_ending": 1, "outer_planes_before_relaxing": "RbErO, O at 0.5 Å, RbErO at 2.7 Å", "on_the_relaxed_bare_face": "each element's outermost atom lies at a depth of 0.0 Å for Rb, 0.3 Å for O and 0.5 Å for Er", "hse06_gap_eV": 5.09, "r2scan_rvv10_gap_without_spin_orbit_coupling_eV": 4.09, "spin_orbit_coupling_included": true, "bare_ionisation_energy_eV": 4.7, "bare_electron_affinity_eV": -0.39}, "film": {"formula": "Ba2ZnSb2", "space_group": "Ibam", "lattice_lengths_A": [7.205, 14.174, 6.968], "face": "(110)", "cells_in_the_ending": 1, "outer_planes_before_relaxing": "Ba, Sb at 0.8 Å, Ba at 1.8 Å, Sb at 2.2 Å", "on_the_relaxed_bare_face": "each element's outermost atom lies at a depth of 0.0 Å for Ba, 0.6 Å for Sb and 2.6 Å for Zn", "note": "The lattice lengths are the unstrained crystal's, and the bare levels the strained film's.", "hse06_gap_eV": 0.62, "r2scan_rvv10_gap_without_spin_orbit_coupling_eV": 0.56, "spin_orbit_coupling_included": true, "bare_ionisation_energy_eV": 2.48, "bare_electron_affinity_eV": 1.87}, "fit": "1 cell of Ba₂ZnSb₂(110) on 2 of RbErO₂(10-14), with [001] along [1-210], in 51.9 Å² and 104 atoms; the film is strained by −1.7% and −4.7% in the plane and +3.2% along its normal", "values": {"valence_offset_eV": 3.27, "conduction_offset_eV": -1.2, "work_of_separation_J_per_m2": 0.51, "shortest_distance_across_A": 2.8, "interface_dipole_eV": 1.05, "alignment": "straddling (type I), with the lower conduction edge in Ba₂ZnSb₂ and the higher valence edge in Ba₂ZnSb₂"}, "standard_errors": {}, "definitions": {"valence_offset_eV": "The film's valence edge less the substrate's.", "conduction_offset_eV": "The film's conduction edge less the substrate's.", "work_of_separation_J_per_m2": "The energy to part the interface into two relaxed slabs, with the film still strained.", "shortest_distance_across_A": "The shortest distance between an atom of the substrate and one of the film.", "interface_dipole_eV": "How far joining raises the film's levels against the substrate's, from where a common vacuum level puts them."}, "search": ["the learned potential PET-MAD, with D3's dispersion, relaxed 32 placings, and has a work of separation of 0.48 J/m² for this one", "RbErO₂ ends, before relaxing and in one cell of its face, in RbErO, O at 0.5 Å, RbErO at 2.7 Å", "Ba₂ZnSb₂ ends, before relaxing and in one cell of its face, in Ba, Sb at 0.8 Å, Ba at 1.8 Å, Sb at 2.2 Å", "the potential has no spin, and was given Y in place of Er"], "other_endings": [], "bonding": "shortest distance across 2.80 Å (Ba–O, the film's atom first); contacts within 1.17 times their covalent radii and 0.7 Å of both atoms' shortest: Ba–O 5.8 per nm² at 2.80–3.04 Å, Ba–Er 3.9 per nm² at 3.48–3.49 Å, Sb–Rb 7.7 per nm² at 3.81–4.15 Å", "structure": {"cell_A": [[-6.85, 0.0, 0.0], [-3.425, -7.58, 0.0], [0.0, 0.0, 60.48]], "symbols": "O Rb Er O O Rb Er O O Rb Er O O Rb Er O O Rb Er O O Rb Er O O Rb Er O O Rb Er O O Rb Er O O Rb Er O O Rb Er O O Rb Er O O Rb Er O O Rb Er O O Rb Er O O Rb Er O Ba Sb Ba Sb Zn Zn Sb Ba Sb Ba Ba Sb Ba Sb Zn Zn Sb Ba Sb Ba Ba Sb Ba Sb Zn Zn Sb Ba Sb Ba Ba Sb Ba Sb Zn Zn Sb Ba Sb Ba", "substrate_atoms": 64, "positions_from_the_learned_potential_A": [[-6.85, -0.99, 7.67], [-5.13, -3.34, 7.36], [-5.14, -7.18, 7.94], [-3.43, -5.61, 8.04], [-5.14, -7.0, 10.12], [-6.85, -1.78, 10.33], [-6.85, -5.46, 10.33], [-5.14, -4.0, 10.61], [-6.85, -5.43, 12.67], [-5.14, -0.16, 12.93], [-5.14, -3.95, 12.93], [-3.42, -2.47, 13.18], [-5.14, -3.88, 15.2], [-6.85, -6.19, 15.46], [-6.85, -2.4, 15.46], [-5.14, -0.92, 15.71], [-6.85, -2.33, 17.73], [-5.14, -4.64, 17.99], [-5.14, -0.85, 17.99], [-3.42, -6.95, 18.24], [-5.14, -0.78, 20.26], [-6.85, -3.09, 20.52], [-6.85, -6.88, 20.52], [-5.14, -5.4, 20.77], [-6.86, -6.82, 22.85], [-5.13, -1.46, 23.17], [-5.13, -5.38, 23.14], [-3.48, -3.81, 23.39], [-5.13, -5.31, 25.48], [-6.84, -7.56, 26.04], [-6.92, -3.73, 25.6], [-5.13, -2.63, 26.63], [-3.43, -0.99, 7.67], [-1.7, -3.34, 7.36], [-8.56, -7.18, 7.94], [-6.85, -5.61, 8.04], [-8.56, -7.0, 10.12], [-3.42, -1.78, 10.33], [-3.43, -5.46, 10.33], [-8.56, -4.0, 10.61], [-3.42, -5.43, 12.67], [-1.71, -0.16, 12.93], [-8.56, -3.95, 12.93], [-6.85, -2.47, 13.18], [-8.56, -3.88, 15.2], [-3.42, -6.19, 15.46], [-3.42, -2.4, 15.46], [-1.71, -0.92, 15.71], [-3.42, -2.33, 17.73], [-8.56, -4.64, 17.99], [-1.71, -0.85, 17.99], [-6.85, -6.95, 18.24], [-1.71, -0.78, 20.26], [-3.42, -3.09, 20.52], [-3.42, -6.88, 20.52], [-8.56, -5.4, 20.77], [-3.41, -6.82, 22.85], [-1.71, -1.49, 23.06], [-8.56, -5.34, 23.08], [-6.79, -3.8, 23.4], [-8.56, -5.22, 25.29], [-10.26, -7.55, 26.04], [-3.35, -3.73, 25.6], [-1.71, -2.28, 25.63], [-8.56, -5.34, 53.12], [-5.13, -5.41, 52.52], [-5.13, -2.05, 51.58], [-1.71, -2.66, 51.21], [-3.46, -4.64, 50.46], [-6.8, -4.64, 50.46], [-8.55, -6.64, 49.83], [-5.13, -7.3, 49.41], [-5.13, -3.84, 48.46], [-8.55, -3.84, 47.68], [-5.13, -0.78, 46.75], [-1.7, -0.83, 45.94], [-5.13, -5.03, 45.04], [-8.55, -5.64, 44.58], [-6.84, -0.08, 43.9], [-3.42, -0.08, 43.91], [-5.13, -2.09, 43.23], [-1.71, -2.71, 42.77], [-5.13, -6.91, 41.87], [-8.55, -6.96, 41.06], [-5.13, -3.89, 40.13], [-8.55, -3.94, 39.32], [-1.7, -0.56, 38.42], [-5.13, -1.17, 37.95], [-6.84, -3.19, 37.28], [-3.42, -3.19, 37.28], [-5.13, -5.21, 36.6], [-8.55, -5.82, 36.14], [-1.7, -2.44, 35.24], [-5.13, -2.49, 34.43], [-5.13, -7.0, 33.5], [-8.55, -7.04, 32.72], [-1.71, -3.54, 31.72], [-5.13, -4.22, 31.45], [-6.92, -6.32, 30.71], [-3.34, -6.31, 30.72], [-1.71, -0.62, 29.82], [-5.13, -1.43, 29.2], [-8.56, -5.45, 28.66], [-5.13, -5.18, 28.26]], "relaxed_positions_A": [[-6.85, -0.99, 7.67], [-5.13, -3.34, 7.36], [-5.14, -7.18, 7.94], [-3.43, -5.61, 8.04], [-5.14, -7.0, 10.12], [-6.85, -1.78, 10.33], [-6.85, -5.46, 10.33], [-5.14, -4.0, 10.61], [-6.85, -5.43, 12.67], [-5.14, -0.16, 12.93], [-5.14, -3.95, 12.93], [-3.42, -2.47, 13.18], [-5.14, -3.88, 15.2], [-6.85, -6.19, 15.46], [-6.85, -2.4, 15.46], [-5.14, -0.92, 15.71], [-6.85, -2.33, 17.73], [-5.14, -4.64, 17.99], [-5.14, -0.85, 17.99], [-3.42, -6.95, 18.24], [-5.14, -0.78, 20.26], [-6.85, -3.09, 20.52], [-6.85, -6.88, 20.52], [-5.14, -5.4, 20.77], [-6.86, -6.82, 22.79], [-5.14, -1.47, 23.14], [-5.14, -5.4, 23.09], [-3.48, -3.85, 23.33], [-5.14, -5.33, 25.37], [-6.85, -7.6, 25.96], [-6.93, -3.78, 25.49], [-5.14, -2.66, 26.44], [-3.43, -0.99, 7.67], [-1.7, -3.34, 7.36], [-8.56, -7.18, 7.94], [-6.85, -5.61, 8.04], [-8.56, -7.0, 10.12], [-3.42, -1.78, 10.33], [-3.43, -5.46, 10.33], [-8.56, -4.0, 10.61], [-3.42, -5.43, 12.67], [-1.71, -0.16, 12.93], [-8.56, -3.95, 12.93], [-6.85, -2.47, 13.18], [-8.56, -3.88, 15.2], [-3.42, -6.19, 15.46], [-3.42, -2.4, 15.46], [-1.71, -0.92, 15.71], [-3.42, -2.33, 17.73], [-8.56, -4.64, 17.99], [-1.71, -0.85, 17.99], [-6.85, -6.95, 18.24], [-1.71, -0.78, 20.26], [-3.42, -3.09, 20.52], [-3.42, -6.88, 20.52], [-8.56, -5.4, 20.77], [-3.41, -6.82, 22.79], [-1.71, -1.5, 23.02], [-8.56, -5.37, 23.03], [-6.8, -3.85, 23.33], [-8.56, -5.25, 25.2], [-10.27, -7.6, 25.96], [-3.34, -3.78, 25.49], [-1.71, -2.36, 25.53], [-8.56, -5.31, 53.06], [-5.13, -5.39, 52.47], [-5.14, -2.03, 51.52], [-1.71, -2.64, 51.15], [-3.46, -4.61, 50.4], [-6.8, -4.61, 50.4], [-8.56, -6.61, 49.78], [-5.13, -7.28, 49.36], [-5.13, -3.82, 48.41], [-8.56, -3.82, 47.63], [-5.13, -0.75, 46.7], [-1.71, -0.8, 45.89], [-5.13, -5.01, 44.99], [-8.56, -5.62, 44.52], [-6.84, -0.05, 43.85], [-3.42, -0.06, 43.85], [-5.13, -2.07, 43.17], [-1.71, -2.68, 42.71], [-5.13, -6.88, 41.81], [-8.56, -6.93, 41.0], [-5.13, -3.87, 40.07], [-8.56, -3.92, 39.26], [-1.71, -0.54, 38.36], [-5.13, -1.15, 37.9], [-6.84, -3.16, 37.22], [-3.42, -3.17, 37.22], [-5.13, -5.18, 36.55], [-8.56, -5.8, 36.08], [-1.71, -2.42, 35.18], [-5.13, -2.46, 34.37], [-5.13, -6.98, 33.44], [-8.56, -7.03, 32.63], [-1.71, -3.55, 31.67], [-5.13, -4.2, 31.38], [-6.89, -6.3, 30.63], [-3.38, -6.3, 30.63], [-1.71, -0.61, 29.7], [-5.14, -1.38, 29.2], [-8.56, -5.41, 28.57], [-5.13, -5.12, 28.17]], "largest_force_eV_per_A": 0.062}, "run_times": ["structure search with the learned potential PET-MAD and D3 (104 atoms): 146 s on 16 vCPUs (Intel Xeon).", "r²SCAN+rVV10 potentials and edges of a bulk crystal in our DFT code, 2 runs (4 to 10 atoms): 5 to 10 s each on 16 vCPUs (AMD EPYC).", "HSE06 band edges of a bulk crystal in our DFT code (4 atoms): 30 s on 16 vCPUs (Intel Xeon).", "HSE06 band edges of a bulk crystal in our DFT code (10 atoms): 20 s on 16 vCPUs (AMD EPYC).", "r²SCAN+rVV10 relaxation of a slab in our DFT code, 3 runs (40 to 104 atoms): 67 to 820 s each on 16 vCPUs (Intel Xeon).", "r²SCAN+rVV10 single point of a slab in our DFT code, 3 runs (40 to 104 atoms): 54 to 765 s each on 16 vCPUs (Intel Xeon)."]}